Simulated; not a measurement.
{"property": "local vibrational modes of a defect", "host": "α-quartz SiO₂", "formula": "SiO2", "defect": "Al on a site of Si paired with N on a site of O", "symbol": "Al_Si–N_O", "charge": "0", "space_group_of_the_host": "P3_221", "series": ["Local modes of N on a site of O paired with another defect, in α-quartz SiO₂", "Local modes of Al_Si–N_O in α-quartz SiO₂, by charge", "Local modes of Al_Si–N_O(0) across hosts"], "method": "Every value is calculated by DFT, and not measured, in the plane-wave PAW program VASP 6.6.1, and is in the meta-GGA r²SCAN unless it's under another method's name. The cell has 72 sites, on the lattice of r²SCAN in our DFT code, with one mean-value k-point, a cutoff of 500 eV and the PAW files Al, N_GW_new, O_GW_new and Si. Each run began with a rough one in PBEsol. The form and spin that it starts from were the lowest at this charge in HSE06, in a search of many sites, shapes and spins in our DFT code, on an earlier build, in which this charge is stable for some Fermi levels. That leaves out states whose carrier spreads into the host's bands. Such a search misses a lower form in about 4% of cases. r²SCAN relaxed that start, and moved each light atom (Al#2 and N#1) by ±0.02 Å along three axes. The other force constants began as the perfect supercell's in r²SCAN, with guessed springs for new bonds. Those that a local mode needs were then calculated, by further moves along it, until at least 95% of it lay along calculated moves. That analysis is by our own code. To compare methods, the screened hybrid HSE06 and the GGAs PBEsol and RPBE were each set to relax the defect in that cell, and to move it there along the highest of those modes, up to three (only the highest of a degenerate set), allowing for a small change in their shape. All keep that one lattice. Each method's own would change its values. There is no dispersion term, spin–orbit coupling, temperature or zero-point expansion of the lattice.", "lab_check": "For modes of heavier atoms, r²SCAN passed a check against 45 measured lines in semiconductors, with none in an oxide. It found no mode for one. Its harmonic values of the rest were 2.0% off on average and 9% at worst, and its changes between defects in one host were 8% off, with the right sign in 269 of the 270 that were over 3%. HSE06 was about 2% off, and PBEsol and RPBE 3 to 4% too low. Over both H and heavier atoms, 45 isotope shifts were 4.6% off. Most of the measured lines were read in abstracts, reviews and tables, and no mode in a gap of the host's bands was among them.", "known_error": "In 95 defects in oxides, nitrides and other crystals with wide gaps, a cell of about twice this size changed local modes by 0.5% on average and 2.6% at most, but for one that relaxed otherwise. A 2×2×2 k-mesh changed those of about 120 defects by 0.2% on average and 3% at most. Harder PAW files at 950 eV changed 115 defects' modes by 0.5% on average and 7% at most. Moving every atom changed three defects' by at most 0.2%. A mode near a band's edge can count as local in one cell and not in another, and one can be missed if it's weakly localised, above all in a gap, or if it lies mostly on a displaced neighbour. Under 1,000 cm⁻¹ HSE06's values, which come from its forces, are now and then rough. ", "definitions": "A local mode here lies outside the perfect crystal's phonon bands (over 1% above their top, or in a gap and 2.5% clear of them), and has at least 30% of its kinetic energy on the light atoms and their neighbours. The defect's other atoms may have modes of their own, which are given apart, and only where they were calculated and lie over 2% above the bands. The point group is that of the atoms within about 3 Å of the defect, to 0.05 Å. Modes that it makes degenerate are given as one, at their mean, since the cell's shape and its k-points can split them, and can lower the point group too. Wavenumbers are harmonic unless they're called anharmonic, and are for each element's commonest isotope. Whether a mode shows in infrared absorption or Raman scattering isn't calculated. A light atom's force constants and own wavenumbers are with every other atom held, along its three principal axes, and aren't lines of a spectrum. Its quartiles are those of the wavenumbers among which its kinetic energy along that axis is shared once all atoms move. Inside the host's bands these are rough, since they rest mostly on the perfect crystal's force constants, and are no sharp lines. A small v is a vacancy.", "structure_in_r²SCAN": {"shape": "One N lies on a 2-fold site of O, with 1 Si at 1.76 Å and 1 Al at 1.92 Å. One Al lies 0.33 Å from a 4-fold site of Si, with 3 O at 1.70 to 1.71 Å and 1 N at 1.92 Å. Those two atoms are 1.92 Å apart.", "point_group": "C1", "atoms_Å": {"N#1": "0.000 0.000 0.000", "Al#2": "1.257 0.548 -1.348", "O#3": "2.726 0.723 -0.521", "O#4": "1.105 -0.709 -2.489", "O#5": "0.468 1.984 -1.824", "Si#6": "-1.582 0.169 0.761"}, "largest_force_left_eV/Å": 0.006}, "electrons_in_r²SCAN": {"net_spin_μB": 2, "moments_in_the_atoms'_spheres_μB": {"N#1": 1.28, "O#5": 0.06}, "least_gap_within_one_spin_at_the_k_point_eV": 2.0, "energies_of_other_net_spins_above_it_unrelaxed_eV": {"0 μB, with every electron paired (opposed spins weren't tried, and may lie lower)": 1.7, "4 μB": 7.03}}, "top_of_the_host's_phonon_bands_in_r²SCAN": "1226 cm⁻¹, from the force constants of a perfect cell of 144 sites. Those lack the long-range field of the longest longitudinal optical waves, which may lie higher, or in a gap. Without that field a gap among the optical bands can also close, and a mode in it then isn't listed.", "local_modes": [{"r²SCAN_wavenumber_cm⁻¹": 886, "degeneracy": 1, "lies": "in the gap between the host's phonon bands, from 861 to 1062 cm⁻¹, but so near them that the longest longitudinal optical waves, which the cell lacks, may reach it", "motion": "It mainly stretches Si#6–N#1.", "shares_of_its_kinetic_energy": {"N#1": 0.7, "Si#6": 0.23, "Al#2": 0.03}, "moves_for_a_longest_of_1": {"N#1": "0.85 0.02 -0.52", "Al#2": "-0.10 -0.03 0.10", "Si#6": "-0.36 0.00 0.19"}, "changes_of_bonds_with_those_moves": {"N#1–Al#2": -1.07, "N#1–Si#6": 1.39}, "direction_of_N#1's_move": "59° from the c axis", "isotopes_in_r²SCAN": [{"change": "¹⁵N in place of ¹⁴N at N#1", "no_value": "It then mixes with other modes, or no longer counts as local."}, {"change": "³⁰Si in place of ²⁸Si at Si#6", "no_value": "It then mixes with other modes, or no longer counts as local."}], "by_method_cm⁻¹": {"r²SCAN": 886, "HSE06": 877, "PBEsol": 901, "RPBE": 884}, "methods'_range_as_%_of_their_mean": 2.6}], "light_atoms_in_r²SCAN": [{"atom": "Al#2", "neighbours_Å": {"O#3": 1.695, "O#4": 1.704, "O#5": 1.707, "N#1": 1.923}, "principal_axes": [{"axis": "0.80 -0.11 0.59", "force_constant_eV/Å²": 39.8, "own_wavenumber_cm⁻¹": 633, "quartiles_cm⁻¹": [290, 590, 770]}, {"axis": "0.14 -0.92 -0.36", "force_constant_eV/Å²": 35.5, "own_wavenumber_cm⁻¹": 598, "quartiles_cm⁻¹": [240, 540, 750]}, {"axis": "-0.58 -0.37 0.72", "force_constant_eV/Å²": 15.9, "own_wavenumber_cm⁻¹": 401, "quartiles_cm⁻¹": [240, 350, 470]}]}, {"atom": "N#1", "neighbours_Å": {"Si#6": 1.764, "Al#2": 1.923}, "angle_between_them_°": 149, "principal_axes": [{"axis": "-0.85 -0.03 0.53", "force_constant_eV/Å²": 31.8, "own_wavenumber_cm⁻¹": 786, "quartiles_cm⁻¹": [690, 890, 890]}, {"axis": "-0.42 0.65 -0.64", "force_constant_eV/Å²": 5.74, "own_wavenumber_cm⁻¹": 334, "quartiles_cm⁻¹": [240, 330, 390]}, {"axis": "0.32 0.76 0.56", "force_constant_eV/Å²": 4.17, "own_wavenumber_cm⁻¹": 285, "quartiles_cm⁻¹": [210, 280, 340]}]}], "bonds_by_method_Å": {"mean from Al#2 to O#3, O#4 and O#5": {"r²SCAN": 1.702, "HSE06": 1.697, "PBEsol": 1.712, "RPBE": 1.717}, "N#1–Si#6": {"r²SCAN": 1.764, "HSE06": 1.77, "PBEsol": 1.753, "RPBE": 1.761}}, "host_crystal": {"primitive_cell_Å": ["4.9192 0.0000 0.0000", "-2.4596 4.2602 0.0000", "0.0000 0.0000 5.4160"], "supercell_matrices": {"72 sites": [[-1, -2, -1], [1, 2, -1], [2, 0, -1]]}}, "run_times": ["r²SCAN relaxation, force constants and local modes, in VASP, in the small cell (72 atoms): 3,530 s on 16 vCPUs (AMD EPYC).", "HSE06 relaxation and displacements, in VASP, in the small cell (72 atoms): 2,304 s on 32 vCPUs (Intel Xeon).", "PBEsol relaxation and displacements, in VASP, in the small cell (72 atoms): 950 s on 16 vCPUs (AMD EPYC).", "RPBE relaxation and displacements, in VASP, in the small cell (72 atoms): 786 s on 16 vCPUs (AMD EPYC).", "r²SCAN single point at another spin, in VASP, in the small cell, 2 runs (72 atoms): 121 to 129 s each on 16 vCPUs (AMD EPYC, Intel Xeon)."]}